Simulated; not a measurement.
{"reaction": "Rh(EtCp)(CO)2 + PH3 → Rh(PH2)(CO)2 + EtCpH", "what": "Protolysis in the gas: the PH2 of PH3 takes the place of EtCp on Rh, and that leaves with its H.", "abbreviations": {"EtCpH": "1-ethylcyclopentadiene, C7H10", "EtCp": "ethylcyclopentadienyl, C7H9"}, "about": "One reaction of two uncharged molecules in the gas. The first is a precursor for atomic layer or chemical vapour deposition, a fragment of one or the product of its earlier exchanges, and the other a co-reactant, etchant, by-product or radical that it may meet. Such reactions run where doses overlap, and are only analogues of those on a surface. The reaction was listed by rule, so the same pair may react faster in another way, and its molecules may never have been made. Each is taken as a monomer, though some, such as BH3 and many of Al's, dimerise. Formulas show which atoms are joined, and no multiple bonds.", "method": {"program": "PySCF 2.15.1, in Gaussian basis sets with density fitting. Elements beyond Kr have scalar-relativistic core potentials, and lighter ones no relativity.", "search": "The learned potential OrbMol-v2 searched each molecule's shapes, conformers and spins. It sought the path from random guesses with the bonds half made, and by drawing the free molecules together, and followed each saddle down on both sides. Isomers of one complex are taken to interconvert freely.", "structures": "The lowest few forms of each molecule and the lowest path's saddles were relaxed in ωB97X-D3(BJ), in def2-TZVP with def2-SVP on C and H. So were that path's intermediates, and the reactants' complex and the deepest one where the potential binds them by over 34 kJ/mol, in one whole spin. That functional also gave the harmonic vibrations (by finite differences), the dipoles, the Mayer bond orders and the Hirshfeld charges, whose free atoms are spherical, spin-restricted Hartree–Fock ones.", "energies": "Single points on those structures in def2-TZVPD, with no counterpoise correction. ωB97M-V is the main method, and each molecule has the spin that is lowest in it. Open shells are unrestricted, and so is a singlet saddle, pair's complex or molecule with a partly filled d shell, where ωB97X-D3(BJ) finds that lower. Those states were tested for stability only in that functional, from which the others start. The d⁰ molecules of Cr, Ru and Os were tested too, unless a doubt says otherwise, but are taken as open shells only where all four functionals prefer that by 8 kJ/mol or more, since exact exchange favours it. Other singlet molecules are restricted and untested. r²SCAN has no exact exchange, and usually puts barriers too low. Spin–orbit coupling is left out, but for the levels of free O, OH and halogen atoms, which are from separate first-order PBE0 runs in our DFT code.", "thermal_terms": "Ideal gases at 1 bar, of rigid rotors with unscaled harmonic vibrations, each in one conformer. The entropy of modes under about 100 cm⁻¹ is damped by Grimme's formula. All the methods share these terms.", "rates": "Transition-state theory from the free reactants over each saddle, with Eckart's tunnelling. That is in series with their meeting, as hard spheres 5 Å across, and with the products' parting, by detailed balance with such a meeting (or for a single product, with its falling apart at kT/h). They're forward rates, in the limit of high pressure, with any complex in a steady state. An error of 10 kJ/mol changes one eightfold at 300 °C. The shared entropies' error can be tenfold too, and isn't in the spread."}, "known_errors": ["Against measurements on small molecules, ωB97M-V missed three of our five marks. Its reaction enthalpies are off by 7 kJ/mol on average (8%) in 27 cases with no transition metal, which passed, and by 20 (24%) in 14 with one, which missed. Its 16 rates of abstraction are off threefold on average, which passed. Its 12 other rates are off twentyfold, and their changes between like cases by 106%, which missed. The worst are its only two of transition metals: Ti(NMe2)4 with NH3 is ten million times too slow, for no known reason, and Fe(CO)4 with H2, which changes spin, 20,000 times too fast. Its 20 activation energies are off by 7 kJ/mol (42%), which missed. In that order CCSD(T), which lacks that Ti case, is off by 6%, 16%, elevenfold, eightfold and 21%. Four more cases have no calculated rate. Nearly all the rates are of silanes and germanes, and none is of Mo, W, Ru, Rh or Ir, nor of an exchange between centres, a silylation, an addition to an oxo or a transfer of O.", "In 47 random cases with a rate, most of them small, a separate search from other random starts gave one over ten times higher in 1 (2%), by 300,000 times, and over ten times lower in 2.", "DFT refines only the potential's lowest saddle for a stage, unless that fails. "], "molecules": {"Rh(EtCp)(CO)2": {"spin": "singlet", "reacting_bonds": ["Rh–C 2.22 Å, order 0.40; summed over that group's 5 donor atoms, 1.67"], "charges_e": ["Rh +0.21"], "dipole_D": 2.66, "symmetry_number": 1}, "PH3": {"spin": "singlet", "reacting_bonds": ["H–P 1.42 Å, order 0.98"], "dipole_D": 0.72, "symmetry_number": 3}, "Rh(PH2)(CO)2": {"spin": "singlet", "reacting_bonds": ["Rh–P 2.27 Å, order 0.99"], "charges_e": ["Rh +0.16"], "dipole_D": 1.12, "symmetry_number": 1}, "EtCpH": {"spin": "singlet", "reacting_bonds": ["H–C 1.11 Å, order 0.92"], "dipole_D": 0.76, "symmetry_number": 1}}, "reaction_enthalpy_at_298_K_kJ_mol": {"ωB97M-V": 145.6, "PW6B95-D3(BJ)": 140.1, "PBE0-D3(BJ)": 133.1, "r²SCAN-D4": 137.1, "range": "12.5 kJ/mol, 9% of their mean size", "signs": "agree"}, "of_which_zero_point_kJ_mol": 4.4, "reaction_entropy_at_298_K_J_mol_K": 43.6, "ωB97M-V_reaction_free_energy_at_1_bar_kJ_mol": {"100 °C": 129.1, "200 °C": 124.3, "300 °C": 119.5, "400 °C": 114.7}, "paths": [{"whole_spin": "singlet", "tries": 192, "path": "The lowest found. A lower one may exist.", "stages": [{"saddle_between": "the reactants' complex and the products' complex, by descents on the potential, whose saddle is like this one", "imaginary_mode_cm-1": "1183i", "enthalpy_over_the_free_reactants_at_298_K_kJ_mol": {"ωB97M-V": 98.9, "PW6B95-D3(BJ)": 90.3, "PBE0-D3(BJ)": 64.6, "r²SCAN-D4": 64.5, "range": "34.4 kJ/mol, 43% of their mean size", "signs": "agree"}, "of_which_zero_point_kJ_mol": -2.7, "entropy_at_298_K_J_mol_K": -157.7, "parting": ["Rh–C 2.31 Å, order 0.37; summed over that group's 5 donor atoms, 0.59", "H–P 1.70 Å, order 0.48"], "forming": ["Rh–P 2.31 Å, order 0.75", "H–C 1.38 Å, order 0.44"], "other_bonds_between_the_two": ["C–P 2.85 Å, order 0.12"], "charge_on_the_first_reactants_atoms_e": -0.04, "structure_Å": "Rh 0.00 0.00 0.00; C -1.99 -2.99 0.41; H -2.55 -3.83 -0.03; H -1.76 -2.26 -0.38; H -2.67 -2.49 1.13; C -0.72 -3.48 1.09; H -0.97 -4.21 1.88; H -0.10 -4.04 0.37; C 0.12 -2.40 1.71; C -0.28 -1.08 2.03; H -1.33 -0.82 2.21; C 0.85 -0.42 2.70; H 0.84 0.59 3.09; C 1.89 -1.31 2.76; H 2.89 -1.10 3.16; C 1.51 -2.53 2.06; H 1.99 -3.50 2.18; C -1.42 1.15 0.59; O -2.26 1.85 0.92; C 0.21 0.83 -1.63; O 0.33 1.36 -2.64; P 1.79 -1.32 -0.63; H 2.73 -0.72 -1.50; H 1.37 -2.35 -1.50; H 2.02 -2.14 0.84"}], "lowest_complexes_found": [{"what": "the products' complex", "enthalpy_over_the_free_reactants_at_298_K_kJ_mol": {"ωB97M-V": 42.3, "PW6B95-D3(BJ)": 44.2, "PBE0-D3(BJ)": 28.4, "r²SCAN-D4": 31.2, "range": "15.8 kJ/mol, 43% of their mean size", "signs": "agree"}, "entropy_at_298_K_J_mol_K": -166.9, "parting": ["Rh–C 2.15 Å, order 0.61; summed over that group's 5 donor atoms, 2.16", "H–P 2.73 Å, order 0.00"], "forming": ["Rh–P 2.42 Å, order 0.84", "H–C 1.10 Å, order 0.95"], "charge_on_the_first_reactants_atoms_e": 0.18}]}], "rates": {"°C": [100, 200, 300, 400], "log10_rate_constant_cm3_per_molecule_and_s": {"ωB97M-V": [-28.6, -25.5, -23.4, -22.0], "PW6B95-D3(BJ)": [-27.5, -24.5, -22.7, -21.3], "PBE0-D3(BJ)": [-25.9, -22.1, -20.4, -19.3], "r²SCAN-D4": [-26.4, -22.4, -20.4, -19.3], "range": [2.7, 3.4, 3.0, 2.7]}, "ωB97M-V_log10_chance_per_collision": [-19.2, -16.1, -14.1, -12.7], "ωB97M-V_limited_at_300_°C_by": "a saddle", "ωB97M-V_tunnelling_factor_at_the_highest_saddle": [1.0, 1.0, 1.0, 1.0]}, "run_times": ["search over shapes, conformers and spins, with the learned potential OrbMol-v2, 4 runs (4 to 21 atoms): 14 to 160 s each on 4 vCPUs (AMD EPYC, Intel Xeon).", "ωB97X-D3(BJ) relaxations and vibrations, and single points in four functionals, in PySCF (21 atoms): 4,668 s on 8 vCPUs (AMD EPYC).", "ωB97X-D3(BJ) relaxations and vibrations, and single points in four functionals, in PySCF, 2 runs (4 to 17 atoms): 21 to 633 s each on 4 vCPUs (AMD EPYC).", "ωB97X-D3(BJ) relaxations and vibrations, and single points in four functionals, in PySCF (8 atoms): 2,421 s on 16 vCPUs (AMD EPYC).", "search for a reaction's path, with the learned potential OrbMol-v2, 2 runs (25 atoms): 1,380 to 1,409 s each on 16 vCPUs (AMD EPYC).", "ωB97X-D3(BJ) saddle search and vibrations, and single points in four functionals, in PySCF (25 atoms): 3,961 s on 16 vCPUs (Intel Xeon).", "ωB97X-D3(BJ) relaxation of a complex, its vibrations, and single points in four functionals, in PySCF (25 atoms): 2,761 s on 16 vCPUs (AMD EPYC)."]}